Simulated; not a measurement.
{"material": "Fm-3m Ar(100) on Fm-3m CaSe(100)", "family": "junctions of semiconductors and insulators", "design": {"substrate": "CaSe", "film": "Ar", "fit": 1}, "method": "One abrupt interface between two stoichiometric slabs in vacuum, at 0 K, with the film strained to the substrate. Indices are on the axes of each space group's standard setting. Each crystal was relaxed beforehand in r²SCAN+rVV10 in VASP. The learned potential PET-MAD ranked its faces and endings, and with D3 chose the arrangement, and but for magnetic metals and some other magnets set the film's thinning and inner displacements and each slab's far face, which DFT holds as they are. r²SCAN+rVV10 in our DFT code (PAW, 480 eV, dipole correction) relaxed up to 6 Å on each side of the interface, and the same atoms of each slab alone, for up to three pairs of endings. The values are those of the pair with the highest work of separation less the cost of its two cuts, which is the potential's less what the bare slabs gain in DFT. Band edges are those of the unstrained bulk crystals in HSE06, plus any spin–orbit shift from r²SCAN in VASP, lined up by the atoms' potentials in each slab's middle, and followed to the interface along any field there.", "check_against_measurements": {"summary": "The valence offsets were compared with published measurements on 103 pairs, whatever face was measured, and the conduction offsets on 40, many of them derived from measured gaps. They were 0.91 and 0.93 eV off (root mean square). Half of the valence offsets were within 0.38 eV, but 19 missed by over 1 eV, and the worst by 3.9 eV. Sorted afterwards, those with a face that is said to be made neutral by a partly filled plane, or with a warning of a field, did no better than predicting no change, and those with a gap of over 6 eV were about 1.2 eV off. The work and the dipole are unchecked. About a fifth of the library was added after this comparison: most of its magnets, ordered alloys and semimetals, every crystal of over 24 atoms, and those with Pr, Nd or a noble gas.", "properties": {"valence offset": {"bar": "missed, with a mean error in a change of 0.92 eV, against a bar of 0.35 and 1.76 for predicting no change", "least_change_taken_as_resolved": "0.95 eV"}, "conduction offset": {"bar": "missed, with a mean error in a change of 0.70 eV, against a bar of 0.35 and 1.42 for predicting no change", "least_change_taken_as_resolved": "0.95 eV"}}}, "known_limit": "Our DFT code often warns that a k-mesh, which is shifted off Γ, lacks the crystal's symmetry. For 107 bulk crystals with that warning, the HSE06 gaps were within 0.1 eV of VASP's. Its effect on the slabs is untested.", "warnings": ["Nothing tests how far the two crystals would react in time, or whether this interface could be grown. Other faces, endings or oxygen contents can give very different values."], "substrate": {"formula": "CaSe", "space_group": "Fm-3m", "lattice_lengths_A": [5.92, 5.92, 5.92], "face": "(100)", "cells_in_the_ending": 1, "outer_planes_before_relaxing": "CaSe, CaSe at 3.0 Å", "on_the_relaxed_bare_face": "each element's outermost atom lies at a depth of 0.0 Å for Se and 0.1 Å for Ca", "hse06_gap_eV": 2.85, "r2scan_rvv10_gap_without_spin_orbit_coupling_eV": 2.46, "spin_orbit_coupling_included": true, "bare_ionisation_energy_eV": 5.03, "bare_electron_affinity_eV": 2.19}, "film": {"formula": "Ar", "space_group": "Fm-3m", "lattice_lengths_A": [5.176, 5.176, 5.176], "face": "(100)", "cells_in_the_ending": 1, "outer_planes_before_relaxing": "Ar, Ar at 2.6 Å", "note": "The lattice lengths are the unstrained crystal's, and the bare levels the strained film's.", "hse06_gap_eV": 10.41, "r2scan_rvv10_gap_without_spin_orbit_coupling_eV": 9.53, "spin_orbit_coupling_included": false, "bare_ionisation_energy_eV": 10.9, "bare_electron_affinity_eV": 0.49}, "fit": "5 cells of Ar(100) on 4 of CaSe(100), with [031] along [011], in 70.1 Å² and 91 atoms; the film is strained by +2.3% and +2.3% in the plane and −3.6% along its normal", "values": {"valence_offset_eV": -5.95, "conduction_offset_eV": 1.61, "work_of_separation_J_per_m2": 0.11, "shortest_distance_across_A": 3.45, "interface_dipole_eV": -0.08, "alignment": "straddling (type I), with the lower conduction edge in CaSe and the higher valence edge in CaSe"}, "standard_errors": {}, "definitions": {"valence_offset_eV": "The film's valence edge less the substrate's.", "conduction_offset_eV": "The film's conduction edge less the substrate's.", "work_of_separation_J_per_m2": "The energy to part the interface into two relaxed slabs, with the film still strained.", "shortest_distance_across_A": "The shortest distance between an atom of the substrate and one of the film.", "interface_dipole_eV": "How far joining raises the film's levels against the substrate's, from where a common vacuum level puts them."}, "search": ["the learned potential PET-MAD, with D3's dispersion, relaxed 32 placings, and has a work of separation of 0.06 J/m² for this one", "CaSe ends, before relaxing and in one cell of its face, in CaSe, CaSe at 3.0 Å"], "other_endings": [], "bonding": "shortest distance across 3.45 Å (Ar–Ca, the film's atom first); contacts within 1.17 times their covalent radii and 0.7 Å of both atoms' shortest: none", "structure": {"cell_A": [[8.373, 0.0, 0.0], [0.0, 8.373, 0.0], [0.0, 0.0, 50.4]], "symbols": "Ca Se Ca Se Ca Se Ca Se Ca Se Ca Se Ca Se Ca Se Ca Se Ca Se Ca Se Ca Se Ca Se Ca Se Ca Se Ca Se Ca Se Ca Se Ca Se Ca Se Ca Se Ca Se Ca Se Ca Se Ca Se Ca Se Ca Se Ca Se Ar Ar Ar Ar Ar Ar Ar Ar Ar Ar Ar Ar Ar Ar Ar Ar Ar Ar Ar Ar Ar Ar Ar Ar Ar Ar Ar Ar Ar Ar Ar Ar Ar Ar Ar", "substrate_atoms": 56, "positions_from_the_learned_potential_A": [[0.0, 8.37, 6.81], [2.09, 2.09, 6.7], [2.09, 2.09, 9.66], [8.37, 8.37, 9.7], [0.0, 0.0, 12.64], [2.09, 2.09, 12.64], [2.09, 2.09, 15.6], [0.0, 0.0, 15.6], [0.0, 0.0, 18.56], [2.09, 2.09, 18.56], [2.09, 2.09, 21.55], [8.37, 0.0, 21.5], [8.37, 0.0, 24.38], [2.09, 2.1, 24.51], [0.0, 4.19, 6.81], [2.09, 6.28, 6.7], [2.09, 6.28, 9.66], [8.37, 4.19, 9.7], [0.0, 4.19, 12.64], [2.09, 6.28, 12.64], [2.09, 6.28, 15.6], [0.0, 4.19, 15.6], [0.0, 4.19, 18.56], [2.09, 6.28, 18.56], [2.09, 6.28, 21.55], [8.37, 4.19, 21.5], [0.0, 4.19, 24.38], [2.09, 6.28, 24.51], [4.19, 8.37, 6.81], [6.28, 2.09, 6.7], [6.28, 2.09, 9.66], [4.18, 8.37, 9.7], [4.19, 0.0, 12.64], [6.28, 2.09, 12.64], [6.28, 2.09, 15.6], [4.19, 0.0, 15.6], [4.19, 0.0, 18.56], [6.28, 2.09, 18.56], [6.28, 2.1, 21.55], [4.19, 0.0, 21.51], [4.19, 0.0, 24.4], [6.28, 2.1, 24.5], [4.19, 4.19, 6.81], [6.28, 6.28, 6.7], [6.28, 6.28, 9.66], [4.18, 4.19, 9.7], [4.19, 4.19, 12.64], [6.28, 6.28, 12.64], [6.28, 6.28, 15.6], [4.19, 4.19, 15.6], [4.19, 4.19, 18.56], [6.28, 6.28, 18.56], [6.28, 6.28, 21.55], [4.19, 4.19, 21.5], [4.19, 4.19, 24.38], [6.28, 6.28, 24.5], [7.53, 1.81, 43.7], [6.71, 7.67, 41.04], [7.56, 1.83, 38.42], [6.72, 7.69, 35.92], [7.56, 1.83, 33.43], [6.64, 7.7, 30.8], [7.61, 1.8, 28.31], [0.83, 6.83, 43.7], [0.01, 4.32, 41.04], [0.86, 6.85, 38.42], [0.02, 4.34, 35.92], [0.86, 6.85, 33.43], [0.0, 4.31, 30.89], [0.71, 6.79, 28.28], [4.18, 0.13, 43.7], [3.36, 6.0, 41.04], [4.21, 0.15, 38.42], [3.37, 6.01, 35.92], [4.21, 0.15, 33.43], [3.38, 6.03, 30.8], [4.16, 0.07, 27.96], [5.86, 5.15, 43.7], [5.03, 2.65, 41.04], [5.88, 5.18, 38.42], [5.04, 2.67, 35.92], [5.88, 5.18, 33.43], [4.97, 2.58, 30.79], [5.87, 5.03, 28.32], [2.51, 3.48, 43.7], [1.68, 0.97, 41.04], [2.53, 3.5, 38.42], [1.7, 0.99, 35.92], [2.53, 3.5, 33.43], [1.72, 0.92, 30.79], [2.47, 3.58, 28.27]], "relaxed_positions_A": [[0.0, 8.37, 6.81], [2.09, 2.09, 6.7], [2.09, 2.09, 9.66], [8.37, 8.37, 9.7], [0.0, 0.0, 12.64], [2.09, 2.09, 12.64], [2.09, 2.09, 15.6], [0.0, 0.0, 15.6], [0.0, 0.0, 18.56], [2.09, 2.09, 18.56], [2.09, 2.09, 21.54], [8.37, 0.0, 21.51], [8.37, 0.0, 24.4], [2.09, 2.09, 24.53], [0.0, 4.19, 6.81], [2.09, 6.28, 6.7], [2.09, 6.28, 9.66], [8.37, 4.19, 9.7], [0.0, 4.19, 12.64], [2.09, 6.28, 12.64], [2.09, 6.28, 15.6], [0.0, 4.19, 15.6], [0.0, 4.19, 18.56], [2.09, 6.28, 18.56], [2.09, 6.28, 21.54], [8.37, 4.19, 21.51], [-0.0, 4.19, 24.39], [2.1, 6.28, 24.53], [4.19, 8.37, 6.81], [6.28, 2.09, 6.7], [6.28, 2.09, 9.66], [4.18, 8.37, 9.7], [4.19, 0.0, 12.64], [6.28, 2.09, 12.64], [6.28, 2.09, 15.6], [4.19, 0.0, 15.6], [4.19, 0.0, 18.56], [6.28, 2.09, 18.56], [6.28, 2.09, 21.54], [4.19, 0.0, 21.51], [4.19, 0.0, 24.41], [6.28, 2.1, 24.53], [4.19, 4.19, 6.81], [6.28, 6.28, 6.7], [6.28, 6.28, 9.66], [4.18, 4.19, 9.7], [4.19, 4.19, 12.64], [6.28, 6.28, 12.64], [6.28, 6.28, 15.6], [4.19, 4.19, 15.6], [4.19, 4.19, 18.56], [6.28, 6.28, 18.56], [6.28, 6.28, 21.54], [4.19, 4.19, 21.51], [4.19, 4.19, 24.4], [6.28, 6.28, 24.52], [7.51, 1.78, 43.64], [6.68, 7.64, 40.98], [7.53, 1.8, 38.36], [6.7, 7.66, 35.86], [7.53, 1.8, 33.36], [6.65, 7.67, 30.8], [7.61, 1.79, 28.27], [0.81, 6.8, 43.64], [-0.02, 4.29, 40.98], [0.83, 6.82, 38.36], [-0.0, 4.31, 35.86], [0.83, 6.82, 33.36], [0.0, 4.31, 30.85], [0.72, 6.82, 28.25], [4.16, 0.1, 43.64], [3.33, 5.97, 40.98], [4.18, 0.13, 38.36], [3.35, 5.99, 35.86], [4.18, 0.13, 33.36], [3.36, 6.02, 30.79], [4.16, 0.08, 27.86], [5.83, 5.13, 43.64], [5.01, 2.62, 40.98], [5.86, 5.15, 38.36], [5.02, 2.64, 35.86], [5.86, 5.15, 33.36], [4.99, 2.59, 30.79], [5.85, 5.04, 28.28], [2.48, 3.45, 43.64], [1.66, 0.94, 40.98], [2.51, 3.47, 38.36], [1.67, 0.96, 35.86], [2.51, 3.47, 33.36], [1.71, 0.94, 30.79], [2.49, 3.56, 28.24]], "largest_force_eV_per_A": 0.033}, "run_times": ["structure search with the learned potential PET-MAD and D3 (91 atoms): 203 s on 16 vCPUs (AMD EPYC).", "r²SCAN+rVV10 potentials and edges of a bulk crystal in our DFT code, 2 runs (1 to 2 atoms): 9 s each on 16 vCPUs (AMD EPYC, Intel Xeon).", "HSE06 band edges of a bulk crystal in our DFT code, 2 runs (1 to 2 atoms): 5 s each on 16 vCPUs (AMD EPYC).", "r²SCAN+rVV10 relaxation of a slab in our DFT code, 3 runs (35 to 91 atoms): 26 to 113 s each on 16 vCPUs (AMD EPYC, Intel Xeon).", "r²SCAN+rVV10 single point of a slab in our DFT code, 3 runs (35 to 91 atoms): 25 to 209 s each on 16 vCPUs (Intel Xeon)."]}